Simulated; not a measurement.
{"series": "Core-level shifts of the host's atoms around a guest on a site of Hf next to Y on a site of Hf in Hf₀.₅Zr₀.₅O₂ in hafnia's polar orthorhombic form, with Hf and Zr in alternate (001) planes", "what_changes": "the guest and the charge, and with them at times the shape or the kind of site", "about": "These values are gathered from the members' own records, and the series may have further members that aren't given here. A pair of members is compared in the methods that have both. The methods disagree on it if two put it in opposite orders, each by more than any stated margin, and it's otherwise too close to tell if one is within that margin. Signs are counted likewise. A percentage is null where the mean size is within the margin. Agreement between methods doesn't show that they're right.", "quantities": [{"quantity": "the O 1s shift of any O that is bonded to H, or else of the defect's own O, or else of the one whose bonds it changes most, or if our count of bonds finds none, of the one within 5.5 Å that has the largest initial-state shift, against its own site in the perfect crystal (or, if it's on none, the mean of the sites), in eV", "methods_and_checks": ["Each is a ΔSCF shift in VASP, with a whole core hole, on r²SCAN's structure in a cell of 144 sites, and is positive for a higher binding energy. A small v is a vacancy. This method missed its lab check: r²SCAN's shifts of hosts' atoms were a mean 56% off those measured for the same bonds at surfaces, at interfaces and in films, mostly too large at charged defects and too small at neutral ones, and its shifts of guests were 89% off. That of Si–H in silicon had the wrong sign, and no metal's line was checked."], "members": [{"member": "Al_Hf–Y_Hf(-2)", "note": "The O is on or near a site of its own, 2.0 Å from the nearest part of the defect, and has 1 Al at 2.00 Å, 2 Zr at 2.08 to 2.22 Å and 1 Y at 2.45 Å.", "r²SCAN": -0.7, "HSE06": -0.75, "PBEsol": -0.68}, {"member": "La_Hf–Y_Hf(0)", "note": "The O is on or near a site of its own, 2.3 Å from the nearest part of the defect, and has 1 O at 1.49 Å, 1 Zr at 2.15 Å, 1 Y at 2.25 Å and 1 La at 2.49 Å. With the hole the lowest empty level lies only 0.12 eV in r²SCAN and 0.06 eV in PBEsol above the highest filled one, at this k-point, and the far atoms feel only part of the charge that they do of a hole in the perfect crystal (72% in r²SCAN and 65% in PBEsol). So some charge may have fallen towards that hole, or another final state may lie close by, and this shift is less sure.", "r²SCAN": 2.96, "HSE06": 3.27, "PBEsol": 2.74}, {"member": "Mg_Hf–Y_Hf(-1)", "note": "The O is on or near a site of its own, 2.0 Å from the nearest part of the defect, and has 1 O at 1.51 Å, 1 Mg at 1.99 Å, 1 Zr at 2.22 Å and 1 Y at 3.05 Å. With the hole the lowest empty level lies only 0.15 eV in PBEsol above the highest filled one, at this k-point. So some charge may have fallen towards that hole, or another final state may lie close by, and this shift is less sure.", "r²SCAN": 2.15, "HSE06": 2.31, "PBEsol": 1.98}, {"member": "Sc_Hf–Y_Hf(0)", "note": "The O is on or near a site of its own, 2.1 Å from the nearest part of the defect, and has 1 O at 1.50 Å, 1 Sc at 2.06 Å, 1 Zr at 2.21 Å and 1 Y at 3.05 Å. With the hole the lowest empty level lies only 0.12 eV in PBEsol above the highest filled one, at this k-point, and the far atoms feel only part of the charge that they do of a hole in the perfect crystal (73% in PBEsol). So some charge may have fallen towards that hole, or another final state may lie close by, and this shift is less sure.", "r²SCAN": 2.59, "HSE06": 2.79, "PBEsol": 2.41}, {"member": "Sr_Hf–Y_Hf(-1)", "note": "The O is on or near a site of its own, 2.2 Å from the nearest part of the defect, and has 1 O at 1.49 Å, 1 Zr at 2.14 Å, 1 Y at 2.24 Å and 1 Sr at 2.48 Å. With the hole the lowest empty level lies only 0.08 eV in r²SCAN and 0.03 eV in PBEsol above the highest filled one, at this k-point, and the far atoms feel only part of the charge that they do of a hole in the perfect crystal (68% in r²SCAN and 59% in PBEsol). So some charge may have fallen towards that hole, or another final state may lie close by, and this shift is less sure.", "r²SCAN": 2.77, "HSE06": 3.05, "PBEsol": 2.55}, {"member": "Ta_Hf–Y_Hf(0)", "note": "The O is on or near a site of its own, 1.9 Å from the nearest part of the defect, and has 1 Ta at 1.89 Å, 1 Zr at 2.24 Å and 1 Y at 2.33 Å. Another O's initial-state shift in r²SCAN is the other way, -0.31 eV against this one's +0.47.", "r²SCAN": 0.35, "HSE06": 0.36, "PBEsol": 0.33}, {"member": "Ti_Hf–Y_Hf(-1)", "note": "The O is on or near a site of its own, 1.8 Å from the nearest part of the defect, and has 1 Ti at 1.82 Å, 1 Zr at 2.24 Å and 1 Y at 2.34 Å.", "r²SCAN": -0.18, "HSE06": -0.17, "PBEsol": -0.18}, {"member": "W_Hf–Y_Hf(+1)", "note": "The O is on or near a site of its own, 1.8 Å from the nearest part of the defect, and has 1 W at 1.82 Å, 1 Zr at 2.36 Å and 1 Y at 2.40 Å.", "r²SCAN": 1.16, "HSE06": 1.22, "PBEsol": 1.08}], "agreement": {"margin": 0.1, "all methods": {"on_each_member's_sign": {"agree": 8, "disagree": 0}, "on_each_pair's_order": {"agree": 28, "disagree": 0}}, "HSE06 against r²SCAN": {"on_each_member's_sign": {"agree": 8, "disagree": 0}, "on_each_pair's_order": {"agree": 28, "disagree": 0}, "mean_difference": 0.123, "mean_absolute_difference_as_percent_of_the_mean_size": 8.4, "mean_absolute_difference_in_changes_between_members_as_percent_of_their_mean_size": 9.4}, "PBEsol against r²SCAN": {"on_each_member's_sign": {"agree": 8, "disagree": 0}, "on_each_pair's_order": {"agree": 28, "disagree": 0}, "mean_difference": -0.109, "mean_absolute_difference_as_percent_of_the_mean_size": 7.1, "mean_absolute_difference_in_changes_between_members_as_percent_of_their_mean_size": 7.0}}}]}